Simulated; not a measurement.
{"subject": "Diffusion of F along the Σ3 (111)[1-10] symmetric tilt boundary of Al (fcc)", "series": ["Solutes and the host's own atoms diffusing along the Σ3 (111)[1-10] symmetric tilt boundary of Al (fcc), in which the moving element changes", "Diffusion of F along grain boundaries of Al (fcc), in which the boundary changes", "Diffusion of F along the Σ3 (111)[1-10] symmetric tilt boundary of metals, in which the host changes"], "method": "Plane-wave PAW r²SCAN, at a cutoff of 570 eV, with no spin–orbit coupling, zero-point energy, tunnelling or entropy. The periodic cell has 144 sites and one defect, 9.8 Å from its images. Its size is fixed, as are the atoms at its second boundary, 13.9 Å away. The perfect crystal's cell has 108 sites, and meshes that are about as dense. A learned potential proposed the defect's forms and the hops between them, some of several atoms at once, within about 4.5 Å of the boundary. An optimiser of ours then relaxed on r²SCAN's forces the forms that might be lowest, and the forms and saddles of the lowest routes, aiming at 0.03 eV/Å, on 6 k-points and with a Gaussian smearing of 0.25 eV. Those runs had no spin. It passed by those of the host's hops that the potential, corrected by the case's DFT results, put about 0.3 eV or more under their route's top. Hops in which atoms pass from site to site in a ring round the cell were left out. Each relaxed hop was traced from end to end, in steps that move no atom by more than about 1 Å, so a short one may have no points but its ends and its top. No frequencies were calculated. Each energy is a single point on 24 k-points, with a search for lower electronic states, extrapolated from a smearing of 0.15 eV. There the program solves a few k-points and interpolates to the rest, and the search's trials take a coarser mesh. The other methods are such single points on r²SCAN's deciding structures, on 24 k-points, scaled to their own volume of Al: PBEsol (510 eV, lengths × 1.0048) and RPBE (510 eV, lengths × 1.0177). Lengths, charges and moments are r²SCAN's. A route is a chain of hops that carries F on without end, at least partly along the named direction, and its migration barrier is its highest point over that defect's lowest form. A guest and its vacancy or extra atom travel together, within about half the cell's width, so routes on which they part are left out. Each activation energy counts from the lowest state in its own cell, so where the boundary binds the mover it can have a higher one than the crystal and still carry more. An activation energy adds the cost of forming that defect from the lowest state of F in the same cell, with the host's atoms taken from or given to the perfect crystal.", "known_errors": "In random cases without a gap, a second search, twice as hard and on another potential, changed the easiest direction's value by 0.03 eV on average (2% of the mean value), and by over 0.1 eV in 4 of 32, and the other direction's by 0.02 eV on average (1% of the mean value), and by over 0.1 eV in 3 of 32. In tests, mostly of metals' grain boundaries, a new search in a cell of about twice the area changed the easiest direction's value by 0.15 eV on average (8% of the mean value), and by over 0.1 eV in 7 of 12, and the other direction's by 0.13 eV on average (6% of the mean value), and by over 0.1 eV in 3 of 11. One ordered boundary or interface at 0 K isn't a real one, which is more disordered and has many routes.", "lab_check": "This sort missed its lab check, of activation energies in metals. Differences between guests in one metal were off by 0.41 eV, or 148% of their measured size. Differences between metals' self-diffusion were off by 0.50 eV, or 54% of their measured size. Most guests' measurements are of the triple product, which includes segregation, and were compared with the route's top over the guest in the perfect crystal. The median of three of our higher-energy boundaries stood for a polycrystal. Each was taken in its easiest direction, though a real polycrystal needs the harder ones too.", "clean_boundary": {"method": "r²SCAN", "crystal": "fcc", "sigma": 3, "disorientation_deg": 60.0, "energy_J_m2": 0.067, "excess_volume_A": 0.03, "work_of_separation_J_m2": 1.82, "roomiest_hole_radius_A": 2.0, "roomiest_hole_radius_in_the_bulk_A": 2.0, "repeat_in_coincidence_cells": 1, "found_by": "A search of 4,520 trials on interatomic potentials, ranked by the learned PET-MAD, varied the grains' slide, the boundary's number of atoms and its repeat, at the crystal's composition. r²SCAN relaxed the lowest candidates, and this is the lowest of those that ended soundly, or the simplest that ties with it."}, "in_the_perfect_crystal": [{"defect": "F on a site", "searched": {"PET-MAD": {"starts": 5, "forms": 1}, "r²SCAN": {"forms": 1}}, "forms": [{"form": "A", "F": {"neighbours_A": {"Al": [1.94, 1.94, 1.94]}, "next_atom_beyond_those_A": 3.23, "Voronoi_volume_A3": 14.9, "from_the_nearest_Al_site_A": 1.55}, "over_the_lowest_form_eV": {"r²SCAN": 0.0}}], "lowest_form_over_the_lowest_state_of_F_here_eV": {"r²SCAN": 0.0, "PBEsol": 0.0, "RPBE": 0.0}}, {"defect": "F in place of Al, with one Al vacancy", "searched": {"PET-MAD": {"starts": 20, "forms": 9, "paths": 251}, "r²SCAN": {"forms": 3, "paths": 5, "further_tops_looked_at": 5}}, "forms": [{"form": "A", "F": {"neighbours_A": {"Al": [1.83, 1.83]}, "next_atom_beyond_those_A": 3.18, "Voronoi_volume_A3": 18.3, "from_the_nearest_Al_site_A": 1.66}, "emptiest_Al_site_before_it_was_emptied": {"neighbours_A": {"Al": [2.82, 2.82, 2.82, 2.82, 2.82, 2.82, 2.82, 2.82, 2.82, 2.82, 2.82, 2.82]}, "next_atom_beyond_those_A": 3.99, "Voronoi_volume_A3": 15.9}, "nearest_atom_to_that_site_now_A": 1.66, "F_to_that_A": 1.66, "over_the_lowest_form_eV": {"r²SCAN": 0.0}}], "lowest_form_over_the_lowest_state_of_F_here_eV": {"r²SCAN": 0.1, "PBEsol": 0.21, "RPBE": 0.05}, "main_hops": [{"hop": 1, "between_forms": ["A", "A"], "atoms_that_move_A": [["Al", 2.83]], "Al_at_the_top": {"neighbours_A": {"F": [1.89]}, "next_atom_beyond_those_A": 2.55, "Voronoi_volume_A3": 18.1}, "top_over_its_two_ends_eV": {"r²SCAN": [1.01, 1.01]}, "top_over_the_lowest_form_eV": {"r²SCAN": 1.01}}], "lowest_route_in_any_direction": {"hops_in_a_repeat": 6, "repeat_A": 2.83, "highest_hop": 1, "migration_barrier_eV": {"r²SCAN": 1.01, "PBEsol": 0.84, "RPBE": 0.87}}}, {"defect": "F as an interstitial", "searched": {"PET-MAD": {"starts": 19, "forms": 1, "paths": 5}, "r²SCAN": {"forms": 1, "paths": 1}}, "forms": [{"form": "A", "F": {"neighbours_A": {"Al": [1.99, 2.0, 2.0, 2.0]}, "next_atom_beyond_those_A": 3.3, "Voronoi_volume_A3": 11.7}, "over_the_lowest_form_eV": {"r²SCAN": 0.0}}], "lowest_form_over_the_lowest_state_of_F_here_eV": {"r²SCAN": 0.3, "PBEsol": 0.15, "RPBE": 0.28}, "main_hops": [{"hop": 1, "between_forms": ["A", "A"], "atoms_that_move_A": [["F", 2.0]], "F_at_the_top": {"neighbours_A": {"Al": [1.79, 1.79]}, "next_atom_beyond_those_A": 2.63, "Voronoi_volume_A3": 11.7}, "top_over_its_two_ends_eV": {"r²SCAN": [0.57, 0.57]}, "top_over_the_lowest_form_eV": {"r²SCAN": 0.57}}], "lowest_route_in_any_direction": {"hops_in_a_repeat": 2, "repeat_A": 2.83, "highest_hop": 1, "migration_barrier_eV": {"r²SCAN": 0.57, "PBEsol": 0.49, "RPBE": 0.43}}}], "at_the_boundary": [{"defect": "F on a site", "searched": {"PET-MAD": {"starts": 10, "forms": 2}, "r²SCAN": {"forms": 2}}, "forms": [{"form": "A", "F": {"height_A": 2.84, "neighbours_A": {"Al": [1.93, 1.95, 1.95]}, "next_atom_beyond_those_A": 3.22, "Voronoi_volume_A3": 15.0, "from_the_nearest_Al_site_A": 1.57}, "over_the_lowest_form_eV": {"r²SCAN": 0.0}}], "lowest_form_over_the_lowest_state_of_F_here_eV": {"r²SCAN": 0.0, "PBEsol": 0.0, "RPBE": 0.01}}, {"defect": "F in place of Al, with one Al vacancy", "searched": {"PET-MAD": {"starts": 46, "forms": 53, "paths": 971}, "r²SCAN": {"forms": 7, "paths": 5, "further_tops_looked_at": 9}}, "forms": [{"form": "A", "F": {"height_A": 1.8, "neighbours_A": {"Al": [1.83, 1.83]}, "next_atom_beyond_those_A": 3.18, "Voronoi_volume_A3": 18.4, "from_the_nearest_Al_site_A": 1.68}, "emptiest_Al_site_before_it_was_emptied": {"height_A": 2.33, "neighbours_A": {"Al": [2.82, 2.82, 2.82, 2.82, 2.82, 2.82, 2.82, 2.82, 2.82, 2.84, 2.84, 2.84]}, "next_atom_beyond_those_A": 3.99, "Voronoi_volume_A3": 16.0}, "nearest_atom_to_that_site_now_A": 1.68, "F_to_that_A": 1.68, "over_the_lowest_form_eV": {"r²SCAN": 0.0}}, {"form": "B", "F": {"height_A": 2.81, "neighbours_A": {"Al": [1.83, 1.83]}, "next_atom_beyond_those_A": 3.16, "Voronoi_volume_A3": 18.3, "from_the_nearest_Al_site_A": 1.65}, "emptiest_Al_site_before_it_was_emptied": {"height_A": 2.33, "neighbours_A": {"Al": [2.82, 2.82, 2.82, 2.82, 2.82, 2.82, 2.82, 2.82, 2.82, 2.84, 2.84, 2.84]}, "next_atom_beyond_those_A": 3.99, "Voronoi_volume_A3": 16.0}, "nearest_atom_to_that_site_now_A": 1.66, "F_to_that_A": 1.66, "over_the_lowest_form_eV": {"r²SCAN": 0.02}}, {"form": "C", "F": {"height_A": 0.4, "neighbours_A": {"Al": [1.83, 1.87]}, "next_atom_beyond_those_A": 2.83, "Voronoi_volume_A3": 18.7, "from_the_nearest_Al_site_A": 1.65}, "emptiest_Al_site_before_it_was_emptied": {"height_A": 0.0, "neighbours_A": {"Al": [2.82, 2.82, 2.82, 2.82, 2.82, 2.82, 2.84, 2.84, 2.84, 2.84, 2.84, 2.84]}, "next_atom_beyond_those_A": 4.01, "Voronoi_volume_A3": 16.1}, "nearest_atom_to_that_site_now_A": 1.65, "F_to_that_A": 1.65, "over_the_lowest_form_eV": {"r²SCAN": 0.09}}, {"form": "D", "F": {"height_A": 1.82, "neighbours_A": {"Al": [1.91, 1.95, 2.04]}, "next_atom_beyond_those_A": 3.19, "Voronoi_volume_A3": 15.9, "from_the_nearest_Al_site_A": 1.5}, "emptiest_Al_site_before_it_was_emptied": {"height_A": 2.33, "neighbours_A": {"Al": [2.82, 2.82, 2.82, 2.82, 2.82, 2.82, 2.82, 2.82, 2.82, 2.84, 2.84, 2.84]}, "next_atom_beyond_those_A": 3.99, "Voronoi_volume_A3": 16.0}, "nearest_atom_to_that_site_now_A": 2.72, "F_to_that_A": 3.1, "over_the_lowest_form_eV": {"r²SCAN": 0.66}}], "lowest_form_over_the_lowest_state_of_F_here_eV": {"r²SCAN": 0.04, "PBEsol": 0.16, "RPBE": 0.0}, "main_hops": [{"hop": 1, "between_forms": ["B", "D"], "atoms_that_move_A": [["F", 1.79]], "F_at_the_top": {"height_A": 2.04, "neighbours_A": {"Al": [1.78]}, "next_atom_beyond_those_A": 2.23, "Voronoi_volume_A3": 18.0}, "top_over_its_two_ends_eV": {"r²SCAN": [0.74, 0.09]}, "top_over_the_lowest_form_eV": {"r²SCAN": 0.76}}, {"hop": 2, "between_forms": ["A", "A"], "atoms_that_move_A": [["Al", 2.87]], "Al_at_the_top": {"height_A": 2.18, "neighbours_A": {"F": [1.9]}, "next_atom_beyond_those_A": 2.56, "Voronoi_volume_A3": 18.2}, "top_over_its_two_ends_eV": {"r²SCAN": [0.98, 0.98]}, "top_over_the_lowest_form_eV": {"r²SCAN": 0.98}}, {"hop": 3, "between_forms": ["D", "one that isn't listed"], "atoms_that_move_A": [["Al", 2.4]], "Al_at_the_top": {"height_A": 2.43, "neighbours_A": {"F": [1.89]}, "next_atom_beyond_those_A": 2.57, "Voronoi_volume_A3": 18.1}, "top_over_the_lowest_form_eV": {"r²SCAN": 0.99}}], "lowest_route_along_[1-10]": {"hops_in_a_repeat": 5, "repeat_A": {"[1-10]": 1.41, "[11-2]": 2.45}, "highest_hop": 3, "migration_barrier_eV": {"r²SCAN": 0.99, "PBEsol": 0.82, "RPBE": 0.85}}, "lowest_route_along_[11-2]": {"hops_in_a_repeat": 5, "repeat_A": {"[1-10]": 1.41, "[11-2]": 2.45}, "highest_hop": 3, "migration_barrier_eV": {"r²SCAN": 0.99, "PBEsol": 0.82, "RPBE": 0.85}}}, {"defect": "F as an interstitial", "searched": {"PET-MAD": {"starts": 44, "forms": 6, "paths": 75}, "r²SCAN": {"forms": 3, "paths": 1, "further_tops_looked_at": 5}}, "forms": [{"form": "A", "F": {"height_A": 1.7, "neighbours_A": {"Al": [2.0, 2.0, 2.0, 2.01]}, "next_atom_beyond_those_A": 3.29, "Voronoi_volume_A3": 11.8}, "over_the_lowest_form_eV": {"r²SCAN": 0.0}}, {"form": "B", "F": {"height_A": 0.01, "neighbours_A": {"Al": [1.93, 1.94, 1.94]}, "next_atom_beyond_those_A": 2.59, "Voronoi_volume_A3": 12.1}, "over_the_lowest_form_eV": {"r²SCAN": 0.17}}, {"form": "C", "F": {"height_A": 0.01, "neighbours_A": {"Al": [1.88, 1.89, 1.89]}, "next_atom_beyond_those_A": 2.91, "Voronoi_volume_A3": 11.3}, "over_the_lowest_form_eV": {"r²SCAN": 0.29}}], "lowest_form_over_the_lowest_state_of_F_here_eV": {"r²SCAN": 0.34, "PBEsol": 0.19, "RPBE": 0.33}, "main_hops": [{"hop": 1, "between_forms": ["B", "C"], "atoms_that_move_A": [["F", 1.62]], "F_at_the_top": {"height_A": 0.42, "neighbours_A": {"Al": [1.82, 1.83]}, "next_atom_beyond_those_A": 2.36, "Voronoi_volume_A3": 11.6}, "top_over_its_two_ends_eV": {"r²SCAN": [0.34, 0.22]}, "top_over_the_lowest_form_eV": {"r²SCAN": 0.51}}], "lowest_route_along_[1-10]": {"hops_in_a_repeat": 2, "repeat_A": {"[1-10]": 1.41, "[11-2]": 2.44}, "highest_hop": 1, "migration_barrier_eV": {"r²SCAN": 0.51, "PBEsol": 0.41, "RPBE": 0.37}}, "lowest_route_along_[11-2]": {"hops_in_a_repeat": 2, "repeat_A": {"[1-10]": 1.41, "[11-2]": 2.44}, "highest_hop": 1, "migration_barrier_eV": {"r²SCAN": 0.51, "PBEsol": 0.41, "RPBE": 0.37}}}], "result": {"in the perfect crystal": {"carried_in_r²SCAN_by": "F as an interstitial", "activation_energy_eV": {"r²SCAN": 0.86, "PBEsol": 0.64, "RPBE": 0.71}}, "along [1-10]": {"carried_in_r²SCAN_by": "F as an interstitial", "activation_energy_eV": {"r²SCAN": 0.84, "PBEsol": 0.59, "RPBE": 0.69}}, "along [11-2]": {"carried_in_r²SCAN_by": "F as an interstitial", "activation_energy_eV": {"r²SCAN": 0.84, "PBEsol": 0.59, "RPBE": 0.69}}, "segregation_energy_eV_negative_if_bound": {"r²SCAN": -0.06, "PBEsol": -0.06, "RPBE": -0.07}, "easiest_top_over_the_lowest_state_in_the_perfect_crystal_eV": {"r²SCAN": 0.78, "PBEsol": 0.53, "RPBE": 0.62}, "easiest_direction_less_the_perfect_crystal_eV": {"r²SCAN": -0.02, "PBEsol": -0.04, "RPBE": -0.02}, "agreement": "In r²SCAN, PBEsol and RPBE the difference is within 0.05 eV of zero.", "with_the_segregation_energy_counted": {"about": "That difference plus the segregation energy is the change in the activation energy of the flux of F, while it's dilute and in equilibrium with the perfect crystal. A strongly bound one soon fills its sites, and then gains less.", "easiest_direction_less_the_perfect_crystal_eV": {"r²SCAN": -0.08, "PBEsol": -0.1, "RPBE": -0.09}, "agreement": "The methods agree on the sign. In r²SCAN, PBEsol and RPBE that flux has a lower activation energy along the boundary. They span 0.02 eV, or 20% of the largest."}, "log10_rates": {"about": "The common logarithm of (kT/h) exp(−E/kT), per second, with that activation energy as E. The prefactor is assumed, and entropies and correlation are left out, so it may be off by a few powers of ten.", "at_100_C": {"easiest direction": {"r²SCAN": 1.5, "PBEsol": 4.9, "RPBE": 3.6, "spread": 3.4}, "perfect crystal": {"r²SCAN": 1.3, "PBEsol": 4.2, "RPBE": 3.3, "spread": 2.9}}, "at_400_C": {"easiest direction": {"r²SCAN": 6.9, "PBEsol": 8.7, "RPBE": 8.0, "spread": 1.8}, "perfect crystal": {"r²SCAN": 6.7, "PBEsol": 8.4, "RPBE": 7.8, "spread": 1.7}}}}, "structures": {"of": "F as an interstitial, at the boundary, relaxed in r²SCAN", "cell_A": [[8.4739, 4.8924, 0.0], [-8.4739, 4.8924, 0.0], [0.0, 0.0, 27.7267]], "boundary_at_z_A": 13.86, "symbols": "Al Al Al Al Al Al Al Al Al Al Al Al Al Al Al Al Al Al Al Al Al Al Al Al Al Al Al Al Al Al Al Al Al Al Al Al Al Al Al Al Al Al Al Al Al Al Al Al Al Al Al Al Al Al Al Al Al Al Al Al Al Al Al Al Al Al Al Al Al Al Al Al Al Al Al Al Al Al Al Al Al Al Al Al Al Al Al Al Al Al Al Al Al Al Al Al Al Al Al Al Al Al Al Al Al Al Al Al Al Al Al Al Al Al Al Al Al Al Al Al Al Al Al Al Al Al Al Al Al Al Al Al Al Al Al Al Al Al Al Al Al Al Al Al F", "lowest_form_A": [[-4.94, 6.12, 0.0], [-3.53, 3.67, 0.0], [-2.12, 6.12, 0.0], [-0.71, 8.56, 0.0], [-0.71, 3.67, 0.0], [0.71, 6.12, 0.0], [2.12, 8.56, 0.0], [0.71, 1.22, 0.0], [2.12, 3.67, 0.0], [3.53, 6.12, 0.0], [4.94, 3.67, 0.0], [6.36, 6.12, 0.0], [-3.53, 5.3, 2.31], [-3.53, 6.94, 4.61], [-4.94, 6.12, 6.91], [-3.54, 5.32, 9.22], [-3.46, 6.97, 11.54], [-4.93, 6.13, 13.88], [-3.52, 6.94, 16.21], [-3.52, 5.31, 18.51], [-4.93, 6.12, 20.82], [-3.53, 6.94, 23.12], [-3.53, 5.3, 25.42], [-2.12, 2.85, 2.32], [-2.11, 4.49, 4.61], [-3.54, 3.68, 6.9], [-2.16, 2.88, 9.18], [-2.17, 4.53, 11.54], [-3.53, 3.68, 13.88], [-2.11, 4.49, 16.21], [-2.12, 2.87, 18.53], [-3.53, 3.68, 20.82], [-2.12, 4.49, 23.12], [-2.12, 2.86, 25.41], [-0.7, 5.3, 2.32], [-0.7, 6.94, 4.61], [-2.11, 6.12, 6.92], [-0.71, 5.28, 9.22], [-0.7, 6.86, 11.54], [-2.11, 6.12, 13.88], [-0.69, 6.94, 16.21], [-0.7, 5.3, 18.51], [-2.11, 6.12, 20.82], [-0.7, 6.93, 23.12], [-0.71, 5.3, 25.41], [0.71, 7.75, 2.32], [0.71, 9.38, 4.61], [-0.7, 8.57, 6.92], [0.71, 7.69, 9.18], [0.71, 9.14, 11.45], [-0.69, 8.57, 13.88], [0.72, 9.35, 16.29], [0.71, 7.73, 18.53], [-0.7, 8.56, 20.82], [0.71, 9.38, 23.12], [0.71, 7.75, 25.41], [0.71, 2.85, 2.32], [0.71, 4.48, 4.61], [-0.7, 3.67, 6.91], [0.71, 2.86, 9.24], [0.71, 4.46, 11.54], [-0.7, 3.67, 13.88], [0.72, 4.49, 16.21], [0.72, 2.87, 18.54], [-0.7, 3.67, 20.82], [0.71, 4.49, 23.12], [0.71, 2.85, 25.42], [2.12, 5.3, 2.31], [2.12, 6.93, 4.61], [0.71, 6.1, 6.9], [2.13, 5.28, 9.22], [2.13, 6.86, 11.54], [0.72, 6.11, 13.88], [2.13, 6.94, 16.21], [2.13, 5.3, 18.51], [0.71, 6.11, 20.82], [2.12, 6.93, 23.12], [2.12, 5.3, 25.42], [3.53, 7.75, 2.32], [3.53, 9.38, 4.61], [2.12, 8.56, 6.91], [3.51, 7.75, 9.22], [3.51, 9.4, 11.54], [2.12, 8.57, 13.88], [3.54, 9.38, 16.21], [3.54, 7.75, 18.51], [2.12, 8.56, 20.82], [3.53, 9.38, 23.12], [3.53, 7.75, 25.41], [2.12, 0.41, 2.32], [2.12, 2.04, 4.61], [0.71, 1.22, 6.93], [2.12, 0.41, 9.24], [2.34, 2.16, 11.45], [0.72, 1.23, 14.16], [2.16, 2.06, 16.29], [2.13, 0.41, 18.54], [0.71, 1.23, 20.82], [2.12, 2.04, 23.12], [2.12, 0.41, 25.42], [3.53, 2.85, 2.32], [3.54, 4.49, 4.61], [2.12, 3.67, 6.91], [3.59, 2.89, 9.18], [3.6, 4.53, 11.54], [2.13, 3.67, 13.88], [3.54, 4.49, 16.21], [3.55, 2.87, 18.53], [2.13, 3.67, 20.82], [3.54, 4.49, 23.12], [3.53, 2.86, 25.41], [4.94, 5.3, 2.32], [4.95, 6.93, 4.61], [3.54, 6.12, 6.92], [4.96, 5.32, 9.22], [4.89, 6.97, 11.54], [3.54, 6.12, 13.88], [4.96, 6.94, 16.21], [4.95, 5.31, 18.51], [3.54, 6.12, 20.82], [4.95, 6.93, 23.12], [4.94, 5.3, 25.41], [6.36, 2.86, 2.32], [6.36, 4.49, 4.6], [4.96, 3.68, 6.9], [6.38, 2.86, 9.22], [6.4, 4.51, 11.54], [4.97, 3.68, 13.88], [6.36, 4.49, 16.21], [6.36, 2.86, 18.51], [4.95, 3.68, 20.82], [6.36, 4.49, 23.12], [6.36, 2.85, 25.41], [7.77, 5.3, 2.32], [7.77, 6.93, 4.61], [6.36, 6.12, 6.92], [7.77, 5.3, 9.24], [7.57, 7.06, 11.45], [6.37, 6.13, 13.88], [7.75, 6.95, 16.29], [7.77, 5.3, 18.54], [6.36, 6.12, 20.82], [7.77, 6.93, 23.12], [7.77, 5.3, 25.42], [0.72, 1.23, 12.16]], "top_of_the_easiest_route_A": [[-4.94, 6.12, 0.0], [-3.53, 3.67, 0.0], [-2.12, 6.12, 0.0], [-0.71, 8.56, 0.0], [-0.71, 3.67, 0.0], [0.71, 6.12, 0.0], [2.12, 8.56, 0.0], [0.71, 1.22, 0.0], [2.12, 3.67, 0.0], [3.53, 6.12, 0.0], [4.94, 3.67, 0.0], [6.36, 6.12, 0.0], [-3.52, 5.3, 2.31], [-3.51, 6.92, 4.61], [-4.91, 6.11, 6.91], [-3.49, 5.29, 9.19], [-3.43, 6.94, 11.46], [-4.73, 6.37, 13.72], [-3.58, 6.95, 16.19], [-3.53, 5.34, 18.57], [-4.96, 6.14, 20.84], [-3.54, 6.94, 23.13], [-3.54, 5.31, 25.42], [-2.1, 2.85, 2.31], [-2.1, 4.48, 4.6], [-3.5, 3.66, 6.9], [-2.08, 2.84, 9.2], [-2.06, 4.49, 11.49], [-3.42, 3.63, 13.8], [-2.15, 4.52, 16.2], [-2.14, 2.88, 18.51], [-3.54, 3.69, 20.83], [-2.13, 4.5, 23.13], [-2.13, 2.86, 25.42], [-0.7, 5.3, 2.31], [-0.68, 6.93, 4.6], [-2.08, 6.11, 6.9], [-0.66, 5.3, 9.2], [-0.64, 6.93, 11.52], [-2.08, 6.14, 13.85], [-0.75, 6.95, 16.21], [-0.72, 5.32, 18.52], [-2.13, 6.14, 20.83], [-0.72, 6.95, 23.12], [-0.71, 5.31, 25.42], [0.72, 7.74, 2.31], [0.73, 9.37, 4.6], [-0.67, 8.56, 6.9], [0.75, 7.74, 9.21], [0.76, 9.38, 11.52], [-0.66, 8.59, 13.88], [0.64, 9.4, 16.27], [0.68, 7.76, 18.53], [-0.72, 8.58, 20.82], [0.69, 9.39, 23.13], [0.7, 7.76, 25.42], [0.72, 2.85, 2.32], [0.73, 4.48, 4.61], [-0.67, 3.66, 6.9], [0.74, 2.84, 9.2], [0.75, 4.45, 11.52], [-0.71, 3.7, 13.86], [0.68, 4.53, 16.22], [0.68, 2.88, 18.53], [-0.72, 3.69, 20.82], [0.7, 4.5, 23.12], [0.7, 2.86, 25.42], [2.13, 5.3, 2.31], [2.14, 6.93, 4.6], [0.74, 6.11, 6.9], [2.15, 5.27, 9.2], [2.17, 6.87, 11.46], [0.68, 6.03, 13.86], [2.09, 6.99, 16.19], [2.1, 5.33, 18.51], [0.69, 6.13, 20.82], [2.11, 6.94, 23.13], [2.11, 5.31, 25.42], [3.54, 7.74, 2.31], [3.55, 9.38, 4.6], [2.15, 8.55, 6.91], [3.57, 7.73, 9.19], [3.61, 9.34, 11.46], [2.03, 8.29, 13.72], [3.55, 9.38, 16.4], [3.51, 7.75, 18.57], [2.1, 8.58, 20.84], [3.52, 9.39, 23.13], [3.52, 7.75, 25.42], [2.13, 0.4, 2.31], [2.14, 2.03, 4.6], [0.74, 1.21, 6.9], [2.15, 0.4, 9.21], [2.15, 2.02, 11.52], [0.57, 1.32, 13.86], [2.08, 2.11, 16.27], [2.09, 0.44, 18.56], [0.68, 1.25, 20.83], [2.11, 2.05, 23.12], [2.11, 0.41, 25.42], [3.54, 2.85, 2.31], [3.55, 4.48, 4.6], [2.15, 3.66, 6.9], [3.57, 2.84, 9.21], [3.58, 4.46, 11.52], [2.14, 3.65, 13.88], [3.51, 4.54, 16.2], [3.52, 2.88, 18.53], [2.1, 3.69, 20.82], [3.52, 4.49, 23.13], [3.52, 2.86, 25.42], [4.96, 5.3, 2.31], [4.97, 6.93, 4.6], [3.56, 6.1, 6.9], [4.98, 5.28, 9.21], [4.99, 6.9, 11.49], [3.55, 6.1, 13.85], [4.92, 6.97, 16.19], [4.93, 5.32, 18.51], [3.52, 6.12, 20.83], [4.93, 6.94, 23.13], [4.93, 5.31, 25.42], [6.37, 2.85, 2.31], [6.38, 4.48, 4.61], [4.97, 3.66, 6.9], [6.41, 2.85, 9.2], [6.42, 4.48, 11.52], [5.03, 3.76, 13.86], [6.33, 4.51, 16.22], [6.34, 2.88, 18.51], [4.93, 3.69, 20.82], [6.34, 4.5, 23.12], [6.35, 2.86, 25.42], [7.78, 5.3, 2.31], [7.79, 6.93, 4.61], [6.39, 6.11, 6.91], [7.81, 5.3, 9.2], [7.79, 6.94, 11.49], [6.35, 6.14, 13.86], [7.73, 6.97, 16.22], [7.74, 5.33, 18.53], [6.34, 6.14, 20.82], [7.76, 6.94, 23.13], [7.76, 5.31, 25.42], [-5.82, 5.01, 14.28]]}, "run_times": ["search for forms and paths on the learned potential PET-MAD, 24 runs (107 to 145 atoms): 2 to 2,128 s each on 8 vCPUs (AMD EPYC, Intel Xeon).", "search for forms and paths on the learned potential PET-MAD, 2 runs (143 to 145 atoms): 1,264 to 8,087 s each on 16 vCPUs (AMD EPYC).", "force constants on the learned potential PET-MAD, from which DFT's optimiser starts, 10 runs (143 to 145 atoms): 40 to 198 s each on 8 vCPUs (AMD EPYC, Intel Xeon).", "r²SCAN relaxations of forms, paths and saddles in the DFT code, 14 runs (143 to 145 atoms): 8 to 53 s each on one H100.", "r²SCAN single point, with a search for lower electronic states, in the DFT code, 13 runs (143 to 145 atoms): 18 to 26 s each on one H100.", "PBEsol stresses of the perfect crystal, for its lattice, in the DFT code (1 atoms): 4 s on 16 vCPUs (AMD EPYC).", "PBEsol single point, with a search for lower electronic states, in the DFT code, 8 runs (107 to 145 atoms): 15 to 29 s each on one H100.", "RPBE stresses of the perfect crystal, for its lattice, in the DFT code (1 atoms): 4 s on 16 vCPUs (AMD EPYC).", "RPBE single point, with a search for lower electronic states, in the DFT code, 7 runs (143 to 145 atoms): 15 to 19 s each on one H100.", "PBEsol single point, with a search for lower electronic states, in the DFT code (144 atoms): 90 s on 16 vCPUs (AMD EPYC).", "RPBE single point, with a search for lower electronic states, in the DFT code (144 atoms): 93 s on 16 vCPUs (AMD EPYC).", "r²SCAN relaxations of forms, paths and saddles in the DFT code, 10 runs (107 to 109 atoms): 70 to 325 s each on 8 vCPUs (AMD EPYC).", "r²SCAN single point, with a search for lower electronic states, in the DFT code (108 atoms): 18 s on one H200.", "PBEsol single point, with a search for lower electronic states, in the DFT code, 2 runs (107 to 108 atoms): 12 to 13 s each on one H200.", "RPBE single point, with a search for lower electronic states, in the DFT code, 3 runs (107 to 108 atoms): 12 to 16 s each on one H200.", "r²SCAN single point, with a search for lower electronic states, in the DFT code, 2 runs (107 atoms): 98 to 104 s each on 16 vCPUs (AMD EPYC).", "r²SCAN single point, with a search for lower electronic states, in the DFT code, 3 runs (108 to 109 atoms): 141 to 145 s each on 8 vCPUs (AMD EPYC).", "PBEsol single point, with a search for lower electronic states, in the DFT code, 3 runs (108 to 109 atoms): 65 to 68 s each on 8 vCPUs (AMD EPYC).", "RPBE single point, with a search for lower electronic states, in the DFT code, 3 runs (108 to 109 atoms): 78 to 82 s each on 8 vCPUs (AMD EPYC)."]}